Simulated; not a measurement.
{"formula": "SbB2O4F", "space_group": "P3_2", "property": "surface energy and band edges", "of": {"face": "(1 0 -1 1)", "terminations": ["half a plane of O, with F at 0.44 Å beneath it as cut", "half a plane of O, with O at 0.21 Å beneath it as cut"]}, "method": {"name": "r²SCAN on a slab", "program": "dft"}, "notes": ["The cut leaves half of one plane on each side, and a face that ends in a whole plane can have very different values.", "The slab's two sides differ, so its energy and stress are their means, and any pair of numbers is in the order of the terminations.", "The slab is bare and stoichiometric. A learned potential (PET-OMat) chose its cut.", "The values leave out spin–orbit coupling.", "The remaining notes are on the crystal's structure and ground state.", "The gap in r²SCAN is typically 20 to 30% too narrow, by our tests.", "With spin–orbit coupling a gap in r²SCAN is usually too narrow, so it needn't be nearer the real one than the gap without."], "caution": "Some of these results are doubtful; see the notes after them.", "structure": {"cell": {"a": 6.771, "c": 6.382}, "sites": [["Sb", "3a", 0.0338, 0.2754, 0], ["B", "3a", 0.0331, 0.3039, 0.4401], ["B", "3a", 0.5434, 0.3077, 0.993], ["O", "3a", 0.0711, 0.9003, 0.6349], ["O", "3a", 0.3132, 0.1435, 0.9247], ["O", "3a", 0.4546, 0.0521, 0.6129], ["O", "3a", 0.5547, 0.2884, 0.2202], ["F", "3a", 0.2252, 0.4737, 0.5441]], "relaxed_in": "r²SCAN", "starting_structure": "a guess, made by putting other elements into another crystal's structure, and relaxing or resizing it with learned potentials", "slab": {"atoms": 120, "thickness_A": 21.6, "surface_cell": {"a": 6.77, "b": 9.3, "gamma": 111.3}}}, "values": {"mean_surface_energy_J_per_m2": null, "ionisation_energy_eV": null, "electron_affinity_eV": null}, "ground_state": {"method": "r²SCAN", "program": "dft", "energy_above_hull_meV_per_atom": 8, "magnetic_order": "none"}, "notes_on_the_results": {"notes": ["As cut, the slab has an electric field inside, from a polar cut or from charge that passes between its sides, and it wasn't relaxed. Another termination of this face needn't have one. Such a field tilts a slab's levels, and makes its energy depend on its thickness. So its figures are unreliable, and none is given as a value.", "The cut breaks 6.8 B–O (1.45 to 1.49 Å) and 5.1 Sb–O (2.17 to 2.51 Å) bonds per nm², besides 1.7 Sb–O (2.81 Å) contacts, for the two new faces together."], "on_the_method": {"known_error": "None applies, since it gives no value."}}, "run_times": {"this_property": ["The learned potential PET-OMat, first guess at the structure, which DFT may not use (24 atoms): 10 s on 4 vCPUs (AMD EPYC).", "The learned potential PET-OMat, screening and relaxations of candidate slabs, 5 runs: from 2.8 min (at most 128 atoms, 1 face) to 12 min (at most 128 atoms, 12 faces) on 16 vCPUs (AMD EPYC), summing to 28 min.", "r²SCAN single point, 17 runs: from 12 s (96 atoms, 4 k-points, cell with vacuum) to 7.4 min (120 atoms, 48 k-points, cell with vacuum) on 16 vCPUs, summing to 32 min.", "r²SCAN single point, 5 runs: from 15 s (24 atoms, 36 k-points) to 43 s (48 atoms, 4 k-points, cell with vacuum) on 4 vCPUs (Intel Xeon), summing to 2.8 min.", "r²SCAN relaxation in a fixed cell, 4 runs (cell with vacuum): from 35 s (48 atoms, 9 k-points, 6 steps) to 3.9 min (144 atoms, 6 k-points, 8 steps) on 16 vCPUs (Intel Xeon), summing to 8.7 min.", "r²SCAN single point with band energies, 2 runs (cell with vacuum): 2.0 min (72 atoms, 12 k-points, bands at 20 k-points) and 5.4 min (144 atoms, 8 k-points, bands at 17 k-points) on 16 vCPUs (Intel Xeon).", "r²SCAN single point with band energies, 2 runs (24 atoms, bands at 1 k-point): 11 s (3×3×3 k-mesh) and 12 s (36 k-points) on 4 vCPUs (Intel Xeon).", "HSE06 single point with band energies (24 atoms, 3×3×3 k-mesh, bands at 3 k-points): 15 s on 16 vCPUs (AMD EPYC).", "HSE06 single point, 2 runs (4 k-points, cell with vacuum): 67 s (96 atoms) and 68 s (48 atoms) on 16 vCPUs.", "Together these used 21 vCPU-hours.", "These runs were for 5 cuts of its faces together."]}}